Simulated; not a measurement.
{"series": "Ar in intermetallic compounds, between the sites", "what_changes": "the host", "about": "These values are gathered from the members' own records, and the series may have further members that aren't given here. A pair of members is compared in the methods that have both. The methods disagree on it if two put it in opposite orders, each by more than any stated margin, and it's otherwise too close to tell if one is within that margin. Signs are counted likewise. A percentage is null where the mean size is within the margin. Agreement between methods doesn't show that they're right.", "quantities": [{"quantity": "the static solution energy from the guest's element, in eV", "methods_and_checks": ["The guest's element is taken as Ar gas. Calculated in VASP, in an ideal crystal, at r²SCAN's structures, which began from learned potentials' searches. The other methods are single points. We found no sound measurement for this sort of guest and host, so these values are unchecked."], "members": [{"member": "Al₃Sc", "note": "In its lowest form the guest has taken a host atom's site, and pushed that atom out. Its own record lists a doubt.", "r²SCAN": 7.97, "r²SCAN+rVV10": 7.9, "PBEsol": 7.83, "RPBE": 7.76}, {"member": "ScAl", "r²SCAN": 7.5, "r²SCAN+rVV10": 7.34, "PBEsol": 7.01, "RPBE": 7.6}, {"member": "TiAl", "note": "Its own record lists a doubt.", "r²SCAN": 8.52, "r²SCAN+rVV10": 8.36, "PBEsol": 7.72, "RPBE": 8.59}, {"member": "TiAl₃", "note": "In its lowest form the guest has taken a host atom's site, and pushed that atom out. In the lowest interstitial at least one of the host's atoms has left its own site, which may take a high barrier. The values assume that such an atom stays near, though it may go off altogether and leave the guest with a vacancy. By the quicker settings, the guest in the undisturbed crystal lies about 1.5 eV higher, and would have a higher solution energy, a stronger binding to vacancies and perhaps a lower barrier, by up to that much. Its own record lists a doubt.", "r²SCAN": 8.4, "r²SCAN+rVV10": 8.29, "PBEsol": 8.08, "RPBE": 8.34}, {"member": "CoAl", "note": "Its own record lists a doubt.", "r²SCAN": 14.11, "r²SCAN+rVV10": 13.98, "PBEsol": 12.73, "RPBE": 13.21}, {"member": "NiAl", "note": "Its own record lists a doubt.", "r²SCAN": 11.81, "r²SCAN+rVV10": 11.7, "PBEsol": 10.91, "RPBE": 11.29}, {"member": "Ni₂Al₃", "r²SCAN": 6.78, "r²SCAN+rVV10": 6.6, "PBEsol": 6.21, "RPBE": 6.58}, {"member": "Ni₃Al", "note": "Its own record lists a doubt.", "r²SCAN": 10.87, "r²SCAN+rVV10": 10.81, "PBEsol": 10.12, "RPBE": 10.58}, {"member": "CuAl₂", "note": "Its own record lists a doubt.", "r²SCAN": 6.2, "r²SCAN+rVV10": 6.14, "PBEsol": 5.92, "RPBE": 5.92}, {"member": "NbAl₃", "note": "In its lowest form the guest has taken a host atom's site, and pushed that atom out. In the lowest interstitial at least one of the host's atoms has left its own site, which may take a high barrier. The values assume that such an atom stays near, though it may go off altogether and leave the guest with a vacancy. By the quicker settings, the guest in the undisturbed crystal lies about 0.5 eV higher, and would have a higher solution energy, a stronger binding to vacancies and perhaps a lower barrier, by up to that much. Its own record lists a doubt.", "r²SCAN": 10.61, "r²SCAN+rVV10": 10.48, "PBEsol": 10.03, "RPBE": 10.32}, {"member": "Mo₃Al", "r²SCAN": 12.69, "r²SCAN+rVV10": 12.59, "PBEsol": 12.0, "RPBE": 12.57}, {"member": "RuAl", "note": "Its own record lists a doubt.", "r²SCAN": 11.63, "r²SCAN+rVV10": 11.56, "PBEsol": 11.24, "RPBE": 11.61}, {"member": "Ru₂Al₃", "note": "Its own record lists a doubt.", "r²SCAN": 11.12, "r²SCAN+rVV10": 11.01, "PBEsol": 10.49, "RPBE": 11.07}, {"member": "RhAl", "note": "Its own record lists a doubt.", "r²SCAN": 13.38, "r²SCAN+rVV10": 13.34, "PBEsol": 12.59, "RPBE": 12.82}, {"member": "OsAl", "note": "Its own record lists a doubt.", "r²SCAN": 12.53, "r²SCAN+rVV10": 12.42, "PBEsol": 12.01, "RPBE": 12.38}, {"member": "IrAl", "note": "Its own record lists a doubt.", "r²SCAN": 15.08, "r²SCAN+rVV10": 14.98, "PBEsol": 14.02, "RPBE": 14.31}, {"member": "PtAl₂", "note": "In its lowest form the guest has taken a host atom's site, and pushed that atom out. In the lowest interstitial at least one of the host's atoms has left its own site, which may take a high barrier. The values assume that such an atom stays near, though it may go off altogether and leave the guest with a vacancy. By the quicker settings, the guest in the undisturbed crystal lies about 2.3 eV higher, and would have a higher solution energy, a stronger binding to vacancies and perhaps a lower barrier, by up to that much. Its own record lists a doubt.", "r²SCAN": 4.7, "r²SCAN+rVV10": 4.62, "PBEsol": 4.49, "RPBE": 4.89}, {"member": "AuAl₂", "r²SCAN": 6.47, "r²SCAN+rVV10": 6.29, "PBEsol": 5.74, "RPBE": 6.26}], "agreement": {"margin": 0.03, "all methods": {"on_each_member's_sign": {"agree": 18, "disagree": 0}, "on_each_pair's_order": {"agree": 148, "disagree": 4, "too_close_to_tell": 1}}, "r²SCAN+rVV10 against r²SCAN": {"on_each_member's_sign": {"agree": 18, "disagree": 0}, "on_each_pair's_order": {"agree": 153, "disagree": 0}, "mean_difference": -0.109, "mean_absolute_difference_as_percent_of_the_mean_size": 1.1, "mean_absolute_difference_in_changes_between_members_as_percent_of_their_mean_size": 1.4}, "PBEsol against r²SCAN": {"on_each_member's_sign": {"agree": 18, "disagree": 0}, "on_each_pair's_order": {"agree": 148, "disagree": 4, "too_close_to_tell": 1}, "mean_difference": -0.624, "mean_absolute_difference_as_percent_of_the_mean_size": 6.2, "mean_absolute_difference_in_changes_between_members_as_percent_of_their_mean_size": 9.9}, "RPBE against r²SCAN": {"on_each_member's_sign": {"agree": 18, "disagree": 0}, "on_each_pair's_order": {"agree": 152, "disagree": 1}, "mean_difference": -0.237, "mean_absolute_difference_as_percent_of_the_mean_size": 2.8, "mean_absolute_difference_in_changes_between_members_as_percent_of_their_mean_size": 9.2}}}, {"quantity": "the static migration barrier in the easiest direction, in eV", "methods_and_checks": ["Calculated in VASP, in an ideal crystal, at r²SCAN's structures, which began from learned potentials' searches. The other methods are single points. We found no sound measurement for this sort of guest and host, so these values are unchecked."], "members": [{"member": "Al₃Sc", "note": "In its lowest form the guest has taken a host atom's site, and pushed that atom out. With vacancies in equilibrium, r²SCAN has at most about 10^-16 of the guests as interstitials at 400 °C. Its own record lists a doubt.", "r²SCAN": 1.95, "r²SCAN+rVV10": 1.91, "PBEsol": 1.46, "RPBE": 1.91}, {"member": "ScAl", "note": "With vacancies in equilibrium, r²SCAN has at most about 10^-19 of the guests as interstitials at 400 °C. Its own record lists a doubt.", "r²SCAN": 0.72, "r²SCAN+rVV10": 0.75, "PBEsol": 0.75, "RPBE": 0.49}, {"member": "TiAl", "note": "With vacancies in equilibrium, r²SCAN has at most about 10^-17 of the guests as interstitials at 400 °C. Its own record lists a doubt.", "r²SCAN": 1.18, "r²SCAN+rVV10": 1.2, "PBEsol": 1.35, "RPBE": 1.01}, {"member": "TiAl₃", "note": "In its lowest form the guest has taken a host atom's site, and pushed that atom out. In the lowest interstitial at least one of the host's atoms has left its own site, which may take a high barrier. The values assume that such an atom stays near, though it may go off altogether and leave the guest with a vacancy. By the quicker settings, the guest in the undisturbed crystal lies about 1.5 eV higher, and would have a higher solution energy, a stronger binding to vacancies and perhaps a lower barrier, by up to that much. With vacancies in equilibrium, r²SCAN has at most about 10^-15 of the guests as interstitials at 400 °C. Its own record lists a doubt.", "r²SCAN": 1.4, "r²SCAN+rVV10": 1.39, "PBEsol": 1.05, "RPBE": 1.3}, {"member": "CoAl", "note": "With vacancies in equilibrium, r²SCAN has at most about 10^-32 of the guests as interstitials at 400 °C. Its own record lists a doubt.", "r²SCAN": 0.27, "r²SCAN+rVV10": 0.27, "PBEsol": 0.26, "RPBE": 0.26}, {"member": "NiAl", "note": "With vacancies in equilibrium, r²SCAN has at most about 10^-24 of the guests as interstitials at 400 °C. Its own record lists a doubt.", "r²SCAN": 0.18, "r²SCAN+rVV10": 0.18, "PBEsol": 0.16, "RPBE": 0.14}, {"member": "Ni₂Al₃", "note": "With vacancies in equilibrium, r²SCAN has at most about 10^-2 of the guests as interstitials at 400 °C. Its own record lists a doubt.", "r²SCAN": 1.17, "r²SCAN+rVV10": 1.16, "PBEsol": 0.97, "RPBE": 1.0}, {"member": "Ni₃Al", "note": "With vacancies in equilibrium, r²SCAN has at most about 10^-24 of the guests as interstitials at 400 °C. Its own record lists a doubt.", "r²SCAN": 0.5, "r²SCAN+rVV10": 0.52, "PBEsol": 0.66, "RPBE": 0.33}, {"member": "CuAl₂", "note": "With vacancies in equilibrium, r²SCAN has at most about 10^-9 of the guests as interstitials at 400 °C. Its own record lists a doubt.", "r²SCAN+rVV10": 0.26, "PBEsol": 0.08, "RPBE": 0.18}, {"member": "NbAl₃", "note": "In its lowest form the guest has taken a host atom's site, and pushed that atom out. In the lowest interstitial at least one of the host's atoms has left its own site, which may take a high barrier. The values assume that such an atom stays near, though it may go off altogether and leave the guest with a vacancy. By the quicker settings, the guest in the undisturbed crystal lies about 0.5 eV higher, and would have a higher solution energy, a stronger binding to vacancies and perhaps a lower barrier, by up to that much. With vacancies in equilibrium, r²SCAN has at most about 10^-22 of the guests as interstitials at 400 °C. Its own record lists a doubt.", "r²SCAN": 1.08, "r²SCAN+rVV10": 1.06, "PBEsol": 0.88, "RPBE": 1.09}, {"member": "Mo₃Al", "note": "With vacancies in equilibrium, r²SCAN has at most about 10^-25 of the guests as interstitials at 400 °C.", "r²SCAN": 0.37, "r²SCAN+rVV10": 0.38, "PBEsol": 0.43, "RPBE": 0.42}, {"member": "RuAl", "note": "With vacancies in equilibrium, r²SCAN has at most about 10^-31 of the guests as interstitials at 400 °C. Its own record lists a doubt.", "r²SCAN+rVV10": 0.08, "PBEsol": 0.12, "RPBE": 0.2}, {"member": "Ru₂Al₃", "note": "With vacancies in equilibrium, r²SCAN has at most about 10^-18 of the guests as interstitials at 400 °C. Its own record lists a doubt.", "r²SCAN": 0.73, "r²SCAN+rVV10": 0.74, "PBEsol": 0.55, "RPBE": 0.45}, {"member": "RhAl", "note": "With vacancies in equilibrium, r²SCAN has at most about 10^-37 of the guests as interstitials at 400 °C. Its own record lists a doubt.", "r²SCAN": 0.25, "r²SCAN+rVV10": 0.25, "PBEsol": 0.21, "RPBE": 0.18}, {"member": "OsAl", "note": "With vacancies in equilibrium, r²SCAN has at most about 10^-37 of the guests as interstitials at 400 °C. Its own record lists a doubt.", "r²SCAN+rVV10": 0.46, "PBEsol": 0.35, "RPBE": 0.52}, {"member": "IrAl", "note": "With vacancies in equilibrium, r²SCAN has at most about 10^-47 of the guests as interstitials at 400 °C. Its own record lists a doubt.", "r²SCAN": 0.45, "r²SCAN+rVV10": 0.46, "PBEsol": 0.4, "RPBE": 0.31}, {"member": "PtAl₂", "note": "In its lowest form the guest has taken a host atom's site, and pushed that atom out. In the lowest interstitial at least one of the host's atoms has left its own site, which may take a high barrier. The values assume that such an atom stays near, though it may go off altogether and leave the guest with a vacancy. By the quicker settings, the guest in the undisturbed crystal lies about 2.3 eV higher, and would have a higher solution energy, a stronger binding to vacancies and perhaps a lower barrier, by up to that much. Its own record lists a doubt.", "r²SCAN": 1.78, "r²SCAN+rVV10": 1.74, "PBEsol": 1.64, "RPBE": 1.52}, {"member": "AuAl₂", "note": "With vacancies in equilibrium, r²SCAN has at most about 10^-7 of the guests as interstitials at 400 °C. Its own record lists a doubt.", "r²SCAN": 0.4, "r²SCAN+rVV10": 0.46, "PBEsol": 0.63, "RPBE": 0.31}]}, {"quantity": "log₁₀ of a lone interstitial's diffusivity in m²/s, in the fastest direction at 400 °C, by transition-state theory with the guest's own vibrations", "methods_and_checks": ["Calculated in VASP, in an ideal crystal, at r²SCAN's structures, which began from learned potentials' searches. The other methods are single points. We found no sound measurement for this sort of guest and host, so these values are unchecked."], "members": [{"member": "Al₃Sc", "note": "In its lowest form the guest has taken a host atom's site, and pushed that atom out. With vacancies in equilibrium, r²SCAN has at most about 10^-16 of the guests as interstitials at 400 °C. Its own record lists a doubt.", "r²SCAN": -21.6, "r²SCAN+rVV10": -21.3, "PBEsol": -17.9, "RPBE": -21.3}, {"member": "ScAl", "note": "With vacancies in equilibrium, r²SCAN has at most about 10^-19 of the guests as interstitials at 400 °C. Its own record lists a doubt.", "r²SCAN": -11.5, "r²SCAN+rVV10": -11.7, "PBEsol": -11.6, "RPBE": -9.8}, {"member": "TiAl", "note": "With vacancies in equilibrium, r²SCAN has at most about 10^-17 of the guests as interstitials at 400 °C. Its own record lists a doubt.", "r²SCAN": -15.2, "r²SCAN+rVV10": -15.3, "PBEsol": -16.0, "RPBE": -13.8}, {"member": "TiAl₃", "note": "In its lowest form the guest has taken a host atom's site, and pushed that atom out. In the lowest interstitial at least one of the host's atoms has left its own site, which may take a high barrier. The values assume that such an atom stays near, though it may go off altogether and leave the guest with a vacancy. By the quicker settings, the guest in the undisturbed crystal lies about 1.5 eV higher, and would have a higher solution energy, a stronger binding to vacancies and perhaps a lower barrier, by up to that much. With vacancies in equilibrium, r²SCAN has at most about 10^-15 of the guests as interstitials at 400 °C. Its own record lists a doubt.", "r²SCAN": -17.3, "r²SCAN+rVV10": -17.2, "PBEsol": -15.0, "RPBE": -16.6}, {"member": "CoAl", "note": "With vacancies in equilibrium, r²SCAN has at most about 10^-32 of the guests as interstitials at 400 °C. Its own record lists a doubt.", "r²SCAN": -9.0, "r²SCAN+rVV10": -9.0, "PBEsol": -8.9, "RPBE": -8.9}, {"member": "NiAl", "note": "With vacancies in equilibrium, r²SCAN has at most about 10^-24 of the guests as interstitials at 400 °C. Its own record lists a doubt.", "r²SCAN": -8.4, "r²SCAN+rVV10": -8.4, "PBEsol": -8.3, "RPBE": -8.1}, {"member": "Ni₂Al₃", "note": "With vacancies in equilibrium, r²SCAN has at most about 10^-2 of the guests as interstitials at 400 °C. Its own record lists a doubt.", "r²SCAN": -15.7, "r²SCAN+rVV10": -15.6, "PBEsol": -14.2, "RPBE": -14.4}, {"member": "Ni₃Al", "note": "With vacancies in equilibrium, r²SCAN has at most about 10^-24 of the guests as interstitials at 400 °C. Its own record lists a doubt.", "r²SCAN": -9.9, "PBEsol": -11.1, "RPBE": -8.7}, {"member": "CuAl₂", "note": "With vacancies in equilibrium, r²SCAN has at most about 10^-9 of the guests as interstitials at 400 °C. Its own record lists a doubt.", "r²SCAN+rVV10": -9.1, "PBEsol": -7.7, "RPBE": -8.5}, {"member": "NbAl₃", "note": "In its lowest form the guest has taken a host atom's site, and pushed that atom out. In the lowest interstitial at least one of the host's atoms has left its own site, which may take a high barrier. The values assume that such an atom stays near, though it may go off altogether and leave the guest with a vacancy. By the quicker settings, the guest in the undisturbed crystal lies about 0.5 eV higher, and would have a higher solution energy, a stronger binding to vacancies and perhaps a lower barrier, by up to that much. With vacancies in equilibrium, r²SCAN has at most about 10^-22 of the guests as interstitials at 400 °C. Its own record lists a doubt.", "r²SCAN": -14.4, "r²SCAN+rVV10": -14.2, "PBEsol": -13.0, "RPBE": -14.5}, {"member": "Mo₃Al", "note": "With vacancies in equilibrium, r²SCAN has at most about 10^-25 of the guests as interstitials at 400 °C.", "r²SCAN": -9.6, "r²SCAN+rVV10": -9.7, "PBEsol": -10.1}, {"member": "RuAl", "note": "With vacancies in equilibrium, r²SCAN has at most about 10^-31 of the guests as interstitials at 400 °C. Its own record lists a doubt.", "r²SCAN+rVV10": -7.9, "PBEsol": -7.9, "RPBE": -8.4}, {"member": "Ru₂Al₃", "note": "With vacancies in equilibrium, r²SCAN has at most about 10^-18 of the guests as interstitials at 400 °C. Its own record lists a doubt.", "r²SCAN": -12.2, "r²SCAN+rVV10": -12.3, "PBEsol": -10.9, "RPBE": -10.1}, {"member": "RhAl", "note": "With vacancies in equilibrium, r²SCAN has at most about 10^-37 of the guests as interstitials at 400 °C. Its own record lists a doubt.", "r²SCAN": -8.9, "r²SCAN+rVV10": -8.9, "PBEsol": -8.6, "RPBE": -8.4}, {"member": "OsAl", "note": "With vacancies in equilibrium, r²SCAN has at most about 10^-37 of the guests as interstitials at 400 °C. Its own record lists a doubt.", "r²SCAN+rVV10": -10.6, "PBEsol": -9.8, "RPBE": -11.1}, {"member": "IrAl", "note": "With vacancies in equilibrium, r²SCAN has at most about 10^-47 of the guests as interstitials at 400 °C. Its own record lists a doubt.", "r²SCAN": -10.3, "r²SCAN+rVV10": -10.4, "PBEsol": -9.9}, {"member": "PtAl₂", "note": "In its lowest form the guest has taken a host atom's site, and pushed that atom out. In the lowest interstitial at least one of the host's atoms has left its own site, which may take a high barrier. The values assume that such an atom stays near, though it may go off altogether and leave the guest with a vacancy. By the quicker settings, the guest in the undisturbed crystal lies about 2.3 eV higher, and would have a higher solution energy, a stronger binding to vacancies and perhaps a lower barrier, by up to that much. Its own record lists a doubt.", "r²SCAN": -20.1, "r²SCAN+rVV10": -19.8, "PBEsol": -19.1, "RPBE": -18.2}, {"member": "AuAl₂", "note": "With vacancies in equilibrium, r²SCAN has at most about 10^-7 of the guests as interstitials at 400 °C. Its own record lists a doubt.", "r²SCAN": -8.5, "r²SCAN+rVV10": -8.8, "RPBE": -7.6}]}]}